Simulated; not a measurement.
{"property": "how strain changes a point defect's energies", "host": "wurtzite GaN", "formula": "GaN", "defect": "B on a site of Ga paired with B on a site of Ga", "symbol": "B_Ga–B_Ga", "method": "Plane-wave PAW DFT, in a supercell of 300 sites with one k-point at Γ, Gaussian smearing of 0.01 eV and no symmetry, at 0 K and without vibrations, dispersion or spin–orbit coupling. Each charge starts from its own lowest site, structure and spin, which a search of many sites, rebonded shapes and random moves had found in r²SCAN and HSE06, without strain and with an older build. HSE06 relaxed the atoms to 0.005 eV/Å without strain, and to 0.01 at each strain of the series. DD-r²SCAN and r²SCAN each moved the atoms again, without strain. Each method has its own lattice and elastic constants, and its cutoff's middle is 510 eV in HSE06, 570 eV in DD-r²SCAN and 570 eV in r²SCAN. DD-r²SCAN is a dielectric-dependent global hybrid on r²SCAN, whose 18.4% of exact exchange is the inverse of r²SCAN's optical permittivity. G₀W₀ gives only the slope of the host's gap, on r²SCAN's orbitals and lattice and among 6×6×2 k-points, and warned that its gap or screening isn't converged. Each relaxed cell was searched for lower electronic states, with an open shell's net spin held. A strained one starts from the unstrained structure and magnetic order, so another form may come lower under strain. Dipoles come from the stress less the perfect supercell's, averaged over the defect's own symmetry. Charged formation energies have Kumagai and Oba's correction, with r²SCAN's static permittivity and its slope in the strain. Their dipoles take the band edge's own slope, in place of the program's estimated offset.", "known_error": "Against measurements, and as a share of their mean size, HSE06 missed the volumes of 12 dopants in Si, Ge, GaAs and diamond by 20% on average, the pressure shifts of 16 levels in Si, Ge, GaAs and InP by 19%, and the traceless dipoles of 6 defects in Si and diamond by 26%, with every clear sign right. Most of those levels' shifts are largely the band's own. No other host was checked, and so no oxide or nitride.", "definitions": "Strain and stress are positive in tension. The conventional cell's a lies along x and its b in the plane of x and y, and tensors are listed as xx, yy, zz, yz, xz and xy. The elastic dipole is minus the formation energy's slope in the strain, with the atoms' chemical potentials fixed. The relaxation volume is that energy's slope in the pressure, where 1 Å³ is 6.24 meV/GPa. It's the crystal's change of volume at a fixed number of sites. An atom's listed neighbours are only its nearest, and may leave out bonds that are over about a tenth longer. A charged defect's values depend on where its electrons go, and have the Fermi level tied to the valence band's top unless they name the conduction band. Where a strain splits either edge, dipoles and slopes take its mean, while the series takes the highest valence state and the lowest conduction one. Under biaxial strain the crystal is a film on the named plane with a free face, and under uniaxial stress a bar along the named direction with free sides, both by linear elasticity. Slopes are for the printed orientation under each equivalent plane or direction. The series takes at each sign the one that lowers the energy most, as if the defect could turn. Each charge is oriented and turned by itself, so the difference of two charges' printed slopes needn't be a level's. The values hold only for the printed form and its copies under the host's symmetry. Any form on an unlike site or along an unlike bond (basal instead of along c, or the reverse) wasn't strained, though it can lie close in energy and have slopes of the other sign.", "notes": ["At the charge 0: In the search this pair lay above its separated parts at every Fermi level, so it isn't bound, and would last only while they can't move."], "host_crystal": {"space_group": "P6_3mc", "a_b_c_Å": {"HSE06": [3.185, 3.185, 5.178], "DD-r²SCAN": [3.171, 3.171, 5.157], "r²SCAN": [3.184, 3.184, 5.184]}, "volume_per_atom_Å3": {"HSE06": 11.37, "DD-r²SCAN": 11.23, "r²SCAN": 11.38}, "bulk_modulus_GPa": {"HSE06": 199, "DD-r²SCAN": 209, "r²SCAN": 196}, "elastic_constants_in_HSE06_GPa": {"C11": 368, "C12": 134, "C13": 96, "C33": 402, "C44": 101, "C66": 117}, "band_gap_eV": {"HSE06": 3.22, "DD-r²SCAN": 3.81, "r²SCAN": 2.37}, "gap_under_pressure_meV_per_GPa": {"HSE06": 38.6, "DD-r²SCAN": 37.6, "r²SCAN": 35.7, "G₀W₀": 46.2}, "dipole_to_add_per_unit_charge_for_the_conduction_band_in_HSE06_eV": [5.9, 5.9, 11.2, 0.0, 0.0, 0.0]}, "states": [{"charge": 1, "net_spin_μB": 1, "structure_in_HSE06": {"point_group_within_0.04_Å": "1", "in_words": "One B has 3 N at 1.52 Å, and lies 0.54 Å from a site of Ga, which in the perfect crystal has 4 neighbours at a mean 1.95 Å. One B has 4 N at 1.60 to 1.66 Å, and lies on a site of Ga, which in the perfect crystal has 4 neighbours at a mean 1.95 Å. The host's other largest moves are N by 0.53 Å, N by 0.33 Å, N by 0.33 Å and N by 0.30 Å. The largest moments, in μB, are 0.72 on N.", "nearest_atoms_Å": ["B 1.86 -0.12 -0.09", "B -1.86 0.12 0.09", "N -1.52 -0.07 1.56", "N -2.81 -0.85 -0.59", "N -1.49 1.43 -0.59", "N 0.70 -1.03 -0.71", "N 3.19 -0.92 -0.64", "N 1.78 1.42 -0.64", "N 1.78 -0.12 1.57"]}, "Bader_charges_and_volumes_in_HSE06": "B +2.23 e and 2.2 Å³; B +2.20 e and 2.0 Å³; the perfect host's Ga +1.69 e and 9.1 Å³; the perfect host's N -1.69 e and 13.7 Å³", "elastic_dipole_eV": {"HSE06": [-16.0, -25.8, -29.3, 2.0, -3.8, -3.6], "DD-r²SCAN": [-16.3, -26.1, -29.8, 2.0, -3.8, -3.5], "r²SCAN": [-15.6, -24.7, -28.6, 1.9, -3.7, -3.4]}, "relaxation_volume_Å3": {"HSE06": -19.1, "DD-r²SCAN": -18.5, "r²SCAN": -18.8}, "relaxation_volume_with_the_Fermi_level_at_the_conduction_band_Å3": {"HSE06": -12.9, "DD-r²SCAN": -12.4, "r²SCAN": -13.1}, "slopes_of_the_formation_energy": {"meV_per_%_of_biaxial_strain": {"(0 0 1)": {"HSE06": 278, "DD-r²SCAN": 280, "r²SCAN": 269}}, "meV_per_%_of_strain_under_uniaxial_stress": {"[1 0 0]": {"HSE06": 30, "DD-r²SCAN": 29, "r²SCAN": 31}, "[1 1 0]": {"HSE06": 167, "DD-r²SCAN": 167, "r²SCAN": 160}, "[0 1 0]": {"HSE06": 86, "DD-r²SCAN": 87, "r²SCAN": 83}}}}, {"charge": 0, "net_spin_μB": 0, "structure_in_HSE06": {"point_group_within_0.1_Å": "m", "in_words": "One B has 4 N at 1.60 to 1.79 Å, and lies on a site of Ga, which in the perfect crystal has 4 neighbours at a mean 1.95 Å. One B has 4 N at 1.64 to 1.74 Å, and lies on a site of Ga, which in the perfect crystal has 4 neighbours at a mean 1.95 Å. The host's other largest moves are N by 0.33 Å, N by 0.32 Å and N by 0.32 Å.", "nearest_atoms_Å": ["B -0.76 0.44 -1.25", "B 0.76 -0.44 1.25", "N 0.53 -0.31 -1.84", "N 0.76 -2.00 0.77", "N 2.11 0.34 0.77", "N -0.81 2.02 -1.77", "N -2.16 -0.31 -1.77", "N 0.74 -0.42 2.96", "N -0.61 0.35 0.53"]}, "Bader_charges_and_volumes_in_HSE06": "B +2.14 e and 2.3 Å³; B +2.15 e and 2.2 Å³", "elastic_dipole_eV": {"HSE06": [-33.1, -33.0, -32.3, 0.4, -0.8, 0.1], "DD-r²SCAN": [-33.5, -33.4, -32.4, 0.4, -0.7, 0.1], "r²SCAN": [-31.9, -31.9, -30.9, 0.4, -0.7, 0.1]}, "relaxation_volume_Å3": {"HSE06": -26.4, "DD-r²SCAN": -25.4, "r²SCAN": -25.8}, "slopes_of_the_formation_energy": {"meV_per_%_of_biaxial_strain": {"(0 0 1)": {"HSE06": 506, "DD-r²SCAN": 511, "r²SCAN": 492}}, "meV_per_%_of_strain_under_uniaxial_stress": {"[1 0 0], [0 1 0]": {"HSE06": 173, "DD-r²SCAN": 173, "r²SCAN": 167}, "[1 1 0]": {"HSE06": 171, "DD-r²SCAN": 171, "r²SCAN": 165}}}}], "levels": [{"transition": "(+1/0)", "notes": ["These charges' lowest forms are different centres, on unlike sites, along unlike axes or with their parts exchanged. So this level and its shifts hold only if the defect can move from one to the other."], "above_the_valence_band_eV": {"HSE06": 0.94, "DD-r²SCAN": 1.2, "r²SCAN": 0.43}, "growth_of_its_distance_from_the_valence_band_meV_per_GPa": {"HSE06": -46, "DD-r²SCAN": -43, "r²SCAN": -44}, "growth_of_its_distance_from_the_conduction_band_meV_per_GPa": {"HSE06": 84, "DD-r²SCAN": 81, "r²SCAN": 79}}], "agreement_of_the_methods": "Each of the defect's volumes and slopes has 3 methods. Of the 12 that aren't close to zero, they agree on every sign, and their range is a median 4% of the largest size. They agree on the order of the charges' volumes.", "series_in_HSE06": {"hydrostatic_pressure": {"volume_change_%": [-1.5, 0.0, 1.5], "pressure_GPa": [3.09, 0.0, -2.88], "band_gap_eV": [3.341, 3.225, 3.11], "charge_+1": {"change_in_formation_energy_meV": [-365, 0, 346], "the_same_at_the_conduction_band_meV": [-249, 0, 232], "mean_distance_from_B_to_its_3_nearest_N_Å": [1.515, 1.52, 1.525], "mean_distance_from_B_to_its_4_nearest_N_Å": [1.626, 1.634, 1.642]}, "charge_0": {"change_in_formation_energy_meV": [-502, 0, 482], "mean_distance_from_B_to_its_4_nearest_N_Å": [1.673, 1.682, 1.692]}, "(+1/0)_between_different_centres_above_the_valence_band_eV": [0.802, 0.939, 1.074]}, "biaxial_strain_on_(0 0 1)": {"strain_%": [-2.0, -1.0, 0.0, 1.0, 2.0], "stress_GPa": [-9.77, -4.71, 0.0, 4.37, 8.4], "volume_change_per_unit_strain": 1.52, "band_gap_eV": [3.321, 3.282, 3.225, 3.094, 2.944], "rise_of_the_valence_top_beyond_its_mean_slope_meV": [15, 4, 0, 62, 137], "charge_+1": {"change_in_formation_energy_meV": [-606, -290, 0, 322, 624], "the_same_at_the_conduction_band_meV": [-510, -233, 0, 191, 343], "mean_distance_from_B_to_its_3_nearest_N_Å": [1.511, 1.516, 1.52, 1.524, 1.528], "mean_distance_from_B_to_its_4_nearest_N_Å": [1.621, 1.627, 1.634, 1.641, 1.648]}, "charge_0": {"change_in_formation_energy_meV": [-1072, -522, 0, 491, 950], "mean_distance_from_B_to_its_4_nearest_N_Å": [1.669, 1.675, 1.682, 1.69, 1.7]}, "(+1/0)_between_different_centres_above_the_valence_band_eV": [0.473, 0.707, 0.939, 1.107, 1.264]}, "uniaxial_stress_along_[1 0 0]_unless_another_is_named": {"strain_%": [-1.0, 0.0, 1.0], "stress_GPa": [-3.15, 0.0, 3.02], "volume_change_per_unit_strain": 0.52, "band_gap_eV": [3.206, 3.225, 3.166], "rise_of_the_valence_top_beyond_its_mean_slope_meV": [39, 0, 36], "charge_+1": {"direction": ["[1 1 0]", null, "[1 0 0]"], "change_in_formation_energy_meV": [-130, 0, 60], "the_same_at_the_conduction_band_meV": [-149, 0, 2], "mean_distance_from_B_to_its_3_nearest_N_Å": [1.517, 1.52, 1.521], "mean_distance_from_B_to_its_4_nearest_N_Å": [1.632, 1.634, 1.636]}, "charge_0": {"direction": ["[1 0 0]", null, "[1 1 0]"], "change_in_formation_energy_meV": [-174, 0, 170], "mean_distance_from_B_to_its_4_nearest_N_Å": [1.679, 1.682, 1.684]}, "(+1/0)_between_different_centres_above_the_valence_band_eV": [0.894, 0.939, 1.048]}}, "run_times": ["HSE06 relaxation and search for lower states of the perfect supercell, in the DFT code (300 atoms): 44 s on one H100.", "HSE06 relaxation and search for lower states, in the DFT code, 2 runs (300 atoms): 46 to 47 s each on one H200.", "HSE06 relaxations and searches for lower states under strain of the perfect supercell, in the DFT code, 4 runs (300 atoms): 83 to 145 s each on one H200.", "HSE06 relaxations and searches for lower states under strain, in the DFT code, 2 runs (300 atoms): 278 to 293 s each on one H200.", "DD-r²SCAN relaxation and search for lower states of the perfect supercell, in the DFT code (300 atoms): 58 s on one H200.", "DD-r²SCAN relaxation and search for lower states, in the DFT code, 2 runs (300 atoms): 56 to 58 s each on one H200.", "r²SCAN relaxation and search for lower states of the perfect supercell, in the DFT code (300 atoms): 103 s on 32 vCPUs (AMD EPYC).", "r²SCAN relaxation and search for lower states, in the DFT code, 2 runs (300 atoms): 185 s each on 32 vCPUs (AMD EPYC)."]}